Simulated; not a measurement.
{"reaction": "MoH2(EtCp)2 + SiH4 → MoH2(EtCp)(SiH3) + EtCpH", "what": "Silylation in the gas: the SiH3 of SiH4 takes the place of EtCp on Mo, and that leaves with its H.", "abbreviations": {"EtCpH": "1-ethylcyclopentadiene, C7H10", "EtCp": "ethylcyclopentadienyl, C7H9"}, "about": "One reaction of two uncharged molecules in the gas. The first is a precursor for atomic layer or chemical vapour deposition, a fragment of one or the product of its earlier exchanges, and the other a co-reactant, etchant, by-product or radical that it may meet. Such reactions run where doses overlap, and are only analogues of those on a surface. The reaction was listed by rule, so the same pair may react faster in another way, and its molecules may never have been made. Each is taken as a monomer, though some, such as BH3 and many of Al's, dimerise. Formulas show which atoms are joined, and no multiple bonds.", "method": {"program": "PySCF 2.15.1, in Gaussian basis sets with density fitting. Elements beyond Kr have scalar-relativistic core potentials, and lighter ones no relativity.", "search": "The learned potential OrbMol-v2 searched each molecule's shapes, conformers and spins. It sought the path from random guesses with the bonds half made, and by drawing the free molecules together, and followed each saddle down on both sides. Isomers of one complex are taken to interconvert freely.", "structures": "The lowest few forms of each molecule and the lowest path's saddles were relaxed in ωB97X-D3(BJ), in def2-TZVP with def2-SVP on C and H. So were that path's intermediates, and the reactants' complex and the deepest one where the potential binds them by over 34 kJ/mol, in one whole spin. That functional also gave the harmonic vibrations (by finite differences), the dipoles, the Mayer bond orders and the Hirshfeld charges, whose free atoms are spherical, spin-restricted Hartree–Fock ones.", "energies": "Single points on those structures in def2-TZVPD, with no counterpoise correction. ωB97M-V is the main method, and each molecule has the spin that is lowest in it. Open shells are unrestricted, and so is a singlet saddle, pair's complex or molecule with a partly filled d shell, where ωB97X-D3(BJ) finds that lower. Those states were tested for stability only in that functional, from which the others start. The d⁰ molecules of Cr, Ru and Os were tested too, unless a doubt says otherwise, but are taken as open shells only where all four functionals prefer that by 8 kJ/mol or more, since exact exchange favours it. Other singlet molecules are restricted and untested. r²SCAN has no exact exchange, and usually puts barriers too low. Spin–orbit coupling is left out, but for the levels of free O, OH and halogen atoms, which are from separate first-order PBE0 runs in our DFT code.", "thermal_terms": "Ideal gases at 1 bar, of rigid rotors with unscaled harmonic vibrations, each in one conformer. The entropy of modes under about 100 cm⁻¹ is damped by Grimme's formula. All the methods share these terms.", "rates": "Transition-state theory from the free reactants over each saddle, with Eckart's tunnelling. That is in series with their meeting, as hard spheres 5 Å across, and with the products' parting, by detailed balance with such a meeting (or for a single product, with its falling apart at kT/h). They're forward rates, in the limit of high pressure, with any complex in a steady state. An error of 10 kJ/mol changes one eightfold at 300 °C. The shared entropies' error can be tenfold too, and isn't in the spread."}, "known_errors": ["Against measurements on small molecules, ωB97M-V missed three of our five marks. Its reaction enthalpies are off by 7 kJ/mol on average (8%) in 27 cases with no transition metal, which passed, and by 20 (24%) in 14 with one, which missed. Its 16 rates of abstraction are off threefold on average, which passed. Its 12 other rates are off twentyfold, and their changes between like cases by 106%, which missed. The worst are its only two of transition metals: Ti(NMe2)4 with NH3 is ten million times too slow, for no known reason, and Fe(CO)4 with H2, which changes spin, 20,000 times too fast. Its 20 activation energies are off by 7 kJ/mol (42%), which missed. In that order CCSD(T), which lacks that Ti case, is off by 6%, 16%, elevenfold, eightfold and 21%. Four more cases have no calculated rate. Nearly all the rates are of silanes and germanes, and none is of Mo, W, Ru, Rh or Ir, nor of an exchange between centres, a silylation, an addition to an oxo or a transfer of O.", "In 47 random cases with a rate, most of them small, a separate search from other random starts gave one over ten times higher in 1 (2%), by 300,000 times, and over ten times lower in 2.", "DFT refines only the potential's lowest saddle for a stage, unless that fails. "], "molecules": {"MoH2(EtCp)2": {"spin": "singlet", "reacting_bonds": ["Mo–C 2.22 Å, order 0.54; summed over that group's 5 donor atoms, 2.37"], "charges_e": ["Mo +0.35"], "dipole_D": 0.99, "symmetry_number": 1}, "SiH4": {"spin": "singlet", "reacting_bonds": ["H–Si 1.48 Å, order 0.96"], "dipole_D": 0.0, "symmetry_number": 12}, "MoH2(EtCp)(SiH3)": {"spin": "triplet", "other_spins_over_it_kJ_mol": {"singlet": {"ωB97M-V": 20.0, "PW6B95-D3(BJ)": 7.9, "PBE0-D3(BJ)": 18.9, "r²SCAN-D4": 18.2}}, "reacting_bonds": ["Mo–Si 2.33 Å, order 1.07"], "charges_e": ["Mo +0.31"], "dipole_D": 2.45, "symmetry_number": 1}, "EtCpH": {"spin": "singlet", "reacting_bonds": ["H–C 1.11 Å, order 0.92"], "dipole_D": 0.76, "symmetry_number": 1}}, "reaction_enthalpy_at_298_K_kJ_mol": {"ωB97M-V": 252.5, "PW6B95-D3(BJ)": 267.0, "PBE0-D3(BJ)": 249.3, "r²SCAN-D4": 251.5, "range": "17.7 kJ/mol, 7% of their mean size", "signs": "agree"}, "of_which_zero_point_kJ_mol": -4.2, "reaction_entropy_at_298_K_J_mol_K": 80.0, "ωB97M-V_reaction_free_energy_at_1_bar_kJ_mol": {"100 °C": 222.5, "200 °C": 214.2, "300 °C": 205.8, "400 °C": 197.3}, "paths": [{"whole_spin": "singlet", "tries": 112, "path": "The lowest found. A lower one may exist.", "stages": [{"saddle_between": "the reactants' complex and the products' complex, by descents on the potential, whose saddle is like this one", "imaginary_mode_cm-1": "697i", "enthalpy_over_the_free_reactants_at_298_K_kJ_mol": {"ωB97M-V": 174.0, "PW6B95-D3(BJ)": 170.1, "PBE0-D3(BJ)": 149.4, "r²SCAN-D4": 150.9, "range": "24.6 kJ/mol, 15% of their mean size", "signs": "agree"}, "of_which_zero_point_kJ_mol": 1.5, "entropy_at_298_K_J_mol_K": -146.3, "parting": ["Mo–C 2.18 Å, order 0.62; summed over that group's 5 donor atoms, 1.81", "H–Si 2.11 Å, order 0.18"], "forming": ["Mo–Si 2.47 Å, order 0.87", "H–C 1.61 Å, order 0.29"], "other_bonds_between_the_two": ["Mo–H 1.72 Å, order 0.51", "H–Si 2.04 Å, order 0.19"], "charge_on_the_first_reactants_atoms_e": 0.19, "structure_Å": "Mo 0.00 0.00 0.00; C 3.23 1.87 4.13; H 3.77 1.00 3.73; H 3.72 2.78 3.76; H 3.33 1.84 5.23; C 1.75 1.84 3.71; H 1.22 2.70 4.15; H 1.27 0.94 4.13; C 1.55 1.87 2.22; C 0.78 2.68 1.47; H 0.19 3.52 1.83; C 0.76 2.20 0.07; H 0.46 2.84 -0.76; C 1.81 1.21 -0.05; H 2.43 0.95 -0.90; C 2.00 0.78 1.30; H 2.73 0.01 1.58; C 2.11 -2.94 -1.68; H 2.56 -3.94 -1.63; H 2.52 -2.34 -0.86; H 2.41 -2.48 -2.63; C 0.59 -3.04 -1.56; H 0.31 -3.57 -0.64; H 0.19 -3.64 -2.40; C -0.12 -1.71 -1.58; C 0.28 -0.53 -2.26; H 1.23 -0.39 -2.79; C -0.76 0.44 -2.15; H -0.73 1.45 -2.55; C -1.82 -0.13 -1.40; H -2.76 0.35 -1.14; C -1.43 -1.46 -1.03; H -2.04 -2.19 -0.51; H -1.20 0.79 0.89; H 0.81 -1.37 0.50; Si -1.21 -0.97 1.92; H 0.58 0.10 1.62; H -1.06 -0.31 3.25; H -0.87 -2.41 2.19; H -2.69 -1.00 1.67"}], "lowest_complexes_found": [{"what": "the products' complex", "enthalpy_over_the_free_reactants_at_298_K_kJ_mol": {"ωB97M-V": 7.8, "PW6B95-D3(BJ)": 3.2, "PBE0-D3(BJ)": -12.0, "r²SCAN-D4": 0.4, "range": "19.8 kJ/mol, of values near zero", "signs": "differ"}, "entropy_at_298_K_J_mol_K": -163.2, "parting": ["Mo–C 2.20 Å, order 0.60; summed over that group's 5 donor atoms, 2.52", "H–Si 2.99 Å, order 0.00"], "forming": ["Mo–Si 2.47 Å, order 0.81", "H–C 1.10 Å, order 0.93"], "other_bonds_between_the_two": ["C–Si 2.70 Å, order 0.17", "H–Si 1.98 Å, order 0.22"], "charge_on_the_first_reactants_atoms_e": 0.14}]}, {"whole_spin": "triplet", "tries": 200, "path": "The lowest found. A lower one may exist.", "stages": [{"imaginary_mode_cm-1": "677i", "enthalpy_over_the_free_reactants_at_298_K_kJ_mol": {"ωB97M-V": 235.8, "PW6B95-D3(BJ)": 233.4, "PBE0-D3(BJ)": 200.2, "r²SCAN-D4": 193.0, "range": "42.8 kJ/mol, 20% of their mean size", "signs": "agree"}, "of_which_zero_point_kJ_mol": -8.5, "entropy_at_298_K_J_mol_K": -125.6, "parting": ["Mo–C 2.26 Å, order 0.62; summed over that group's 5 donor atoms, 1.15", "H–Si 2.02 Å, order 0.21"], "forming": ["Mo–Si 2.48 Å, order 0.80", "H–C 1.61 Å, order 0.32"], "other_bonds_between_the_two": ["Mo–H 1.74 Å, order 0.43", "H–Si 1.98 Å, order 0.26"], "charge_on_the_first_reactants_atoms_e": 0.19, "spin_on_them": 1.92, "structure_Å": "Mo 0.00 0.00 0.00; C -3.61 0.52 -1.31; H -4.59 1.02 -1.37; H -3.43 0.25 -0.26; H -3.67 -0.41 -1.89; C -2.51 1.44 -1.83; H -2.47 2.36 -1.23; H -2.74 1.75 -2.87; C -1.12 0.84 -1.84; C -0.76 -0.52 -2.12; H -1.45 -1.34 -2.32; C 0.67 -0.60 -2.16; H 1.24 -1.51 -2.34; C 1.19 0.70 -1.92; H 2.25 0.96 -1.87; C 0.10 1.58 -1.70; H 0.16 2.64 -1.49; C 1.06 -2.83 4.49; H 1.17 -3.90 4.73; H -0.02 -2.59 4.50; H 1.54 -2.25 5.29; C 1.67 -2.52 3.13; H 2.74 -2.81 3.12; H 1.19 -3.14 2.35; C 1.56 -1.08 2.71; C 1.09 0.02 3.44; H 0.71 -0.03 4.46; C 1.16 1.17 2.65; H 0.86 2.18 2.95; C 1.65 0.81 1.32; H 2.23 1.51 0.71; C 1.89 -0.61 1.35; H 2.68 -1.09 0.76; H -1.41 -0.25 0.95; H -0.72 1.29 0.80; Si -1.15 -2.15 0.44; H -1.17 -2.61 1.86; H 0.74 -1.45 0.61; H -2.58 -2.16 -0.02; H -0.56 -3.31 -0.32"}]}], "rates": {"whole_spin": "singlet", "°C": [100, 200, 300, 400], "log10_rate_constant_cm3_per_molecule_and_s": {"ωB97M-V": [-40.7, -33.5, -29.8, -27.3], "PW6B95-D3(BJ)": [-42.7, -34.8, -29.8, -27.0], "PBE0-D3(BJ)": [-40.3, -32.8, -28.1, -25.4], "r²SCAN-D4": [-40.6, -33.1, -28.3, -25.6], "range": [2.4, 2.0, 1.7, 1.9]}, "ωB97M-V_log10_chance_per_collision": [-31.3, -24.2, -20.5, -18.0], "ωB97M-V_limited_at_300_°C_by": "a saddle", "ωB97M-V_tunnelling_factor_at_the_highest_saddle": [1.0, 1.0, 1.0, 1.0]}, "doubts": ["Some of these results are doubtful; see the notes after them."], "notes_on_the_results": {"doubts": ["On the potential the singlet saddle's descent towards the reactants stops in a strained form, about 151 kJ/mol over them. The way between the two wasn't sought, so the barrier may be higher.", "On the potential the triplet saddle's descent towards the reactants stops in a strained form, about 71 kJ/mol over them. The way between the two wasn't sought, so the barrier may be higher.", "The rate is the singlet path's, which the products in their lowest spins can reach only by a change of spin. That crossing wasn't calculated, and can make it far slower, unless they can first form in that spin at little cost.", "In the product an atom bridges the metal and a Si (Si–H 1.62 Å, order 0.62), which its formula doesn't show."]}, "run_times": ["search over shapes, conformers and spins, with the learned potential OrbMol-v2 (35 atoms): 283 s on 16 vCPUs (Intel Xeon).", "ωB97X-D3(BJ) relaxations and vibrations, and single points in four functionals, in PySCF, 2 runs (23 to 35 atoms): 4,716 to 4,807 s each on 16 vCPUs (AMD EPYC).", "search over shapes, conformers and spins, with the learned potential OrbMol-v2, 3 runs (5 to 23 atoms): 13 to 209 s each on 4 vCPUs (AMD EPYC, Intel Xeon).", "ωB97X-D3(BJ) relaxations and vibrations, and single points in four functionals, in PySCF, 2 runs (5 to 17 atoms): 24 to 633 s each on 4 vCPUs (AMD EPYC).", "search for a reaction's path, with the learned potential OrbMol-v2, 3 runs (40 atoms): 1,564 to 4,338 s each on 16 vCPUs (AMD EPYC, Intel Xeon).", "ωB97X-D3(BJ) saddle search and vibrations, and single points in four functionals, in PySCF, 2 runs (40 atoms): 13,409 to 13,817 s each on 16 vCPUs (AMD EPYC).", "ωB97X-D3(BJ) relaxation of a complex, its vibrations, and single points in four functionals, in PySCF (40 atoms): 9,529 s on 16 vCPUs (Intel Xeon)."]}